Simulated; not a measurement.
{"material": "Pmc2₁ ScAlN₂(010) [wurtzite (10-10)] on Fm-3m Na₂O(111)", "family": "junctions of semiconductors and insulators", "design": {"substrate": "Na2O", "film": "ScAlN2", "fit": 1}, "method": "One abrupt interface between two stoichiometric slabs in vacuum, at 0 K, with the film strained to the substrate. Indices are on the axes of each space group's standard setting. Each crystal was relaxed beforehand in r²SCAN+rVV10 in VASP. The learned potential PET-MAD ranked its faces and endings, and with D3 chose the arrangement, and but for magnetic metals and some other magnets set the film's thinning and inner displacements and each slab's far face, which DFT holds as they are. r²SCAN+rVV10 in our DFT code (PAW, 480 eV, dipole correction) relaxed up to 6 Å on each side of the interface, and the same atoms of each slab alone, for up to three pairs of endings. The values are those of the pair with the highest work of separation less the cost of its two cuts, which is the potential's less what the bare slabs gain in DFT. Band edges are those of the unstrained bulk crystals in HSE06, plus any spin–orbit shift from r²SCAN in VASP, lined up by the atoms' potentials in each slab's middle, and followed to the interface along any field there.", "check_against_measurements": {"summary": "The valence offsets were compared with published measurements on 103 pairs, whatever face was measured, and the conduction offsets on 40, many of them derived from measured gaps. They were 0.91 and 0.93 eV off (root mean square). Half of the valence offsets were within 0.38 eV, but 19 missed by over 1 eV, and the worst by 3.9 eV. Sorted afterwards, those with a face that is said to be made neutral by a partly filled plane, or with a warning of a field, did no better than predicting no change, and those with a gap of over 6 eV were about 1.2 eV off. The work and the dipole are unchecked. About a fifth of the library was added after this comparison: most of its magnets, ordered alloys and semimetals, every crystal of over 24 atoms, and those with Pr, Nd or a noble gas.", "properties": {"valence offset": {"bar": "missed, with a mean error in a change of 0.92 eV, against a bar of 0.35 and 1.76 for predicting no change", "least_change_taken_as_resolved": "0.95 eV"}, "conduction offset": {"bar": "missed, with a mean error in a change of 0.70 eV, against a bar of 0.35 and 1.42 for predicting no change", "least_change_taken_as_resolved": "0.95 eV"}}}, "known_limit": "Our DFT code often warns that a k-mesh, which is shifted off Γ, lacks the crystal's symmetry. For 107 bulk crystals with that warning, the HSE06 gaps were within 0.1 eV of VASP's. Its effect on the slabs is untested.", "warnings": ["Under this face, ScAlN₂'s ordered cell has planes with unlike shares of Sc and Al, where a random alloy's are alike. So its bare levels and the values belong to this ordering and ending, and needn't be the alloy's.", "ScAlN₂ is a small ordered cell, which stands for a crystal whose mixed atoms are usually disordered. Its gap and band edges may differ from a random one's by a few tenths of an eV.", "Nothing tests how far the two crystals would react in time, or whether this interface could be grown. Other faces, endings or oxygen contents can give very different values."], "substrate": {"formula": "Na2O", "space_group": "Fm-3m", "lattice_lengths_A": [5.461, 5.461, 5.461], "face": "(111)", "cells_in_the_ending": 1, "outer_planes_before_relaxing": "Na, O at 0.8 Å, Na at 1.6 Å", "on_the_relaxed_bare_face": "each element's outermost atom lies at a depth of 0.0 Å for Na and 0.8 Å for O", "hse06_gap_eV": 3.59, "r2scan_rvv10_gap_without_spin_orbit_coupling_eV": 2.64, "spin_orbit_coupling_included": false, "bare_ionisation_energy_eV": 3.94, "bare_electron_affinity_eV": 0.34}, "film": {"formula": "ScAlN2", "space_group": "Pmc2_1", "lattice_lengths_A": [3.322, 5.916, 4.934], "face": "(010)", "cells_in_the_ending": 1, "outer_planes_before_relaxing": "ScN, AlN at 1.0 Å, AlN at 2.8 Å", "on_the_relaxed_bare_face": "each element's outermost atom lies at a depth of 0.0 Å for Sc, 0.0 Å for N and 0.9 Å for Al", "note": "The lattice lengths are the unstrained crystal's, and the bare levels the strained film's.", "hse06_gap_eV": 4.21, "r2scan_rvv10_gap_without_spin_orbit_coupling_eV": 3.37, "spin_orbit_coupling_included": false, "bare_ionisation_energy_eV": 4.58, "bare_electron_affinity_eV": 0.37}, "fit": "4 cells of ScAlN₂(010) on 5 of Na₂O(111), with [100] along [1-21], in 64.6 Å² and 218 atoms; the film is strained by +0.7% and −2.2% in the plane and +0.9% along its normal", "values": {"valence_offset_eV": 1.85, "conduction_offset_eV": 2.46, "work_of_separation_J_per_m2": 1.04, "shortest_distance_across_A": 2.13, "interface_dipole_eV": 2.49, "alignment": "staggered (type II), with the lower conduction edge in Na₂O and the higher valence edge in ScAlN₂"}, "standard_errors": {}, "definitions": {"valence_offset_eV": "The film's valence edge less the substrate's.", "conduction_offset_eV": "The film's conduction edge less the substrate's.", "work_of_separation_J_per_m2": "The energy to part the interface into two relaxed slabs, with the film still strained.", "shortest_distance_across_A": "The shortest distance between an atom of the substrate and one of the film.", "interface_dipole_eV": "How far joining raises the film's levels against the substrate's, from where a common vacuum level puts them."}, "search": ["the learned potential PET-MAD, with D3's dispersion, relaxed 32 placings, and has a work of separation of 1.37 J/m² for this one", "Na₂O ends, before relaxing and in one cell of its face, in Na, O at 0.8 Å, Na at 1.6 Å", "ScAlN₂ ends, before relaxing and in one cell of its face, in ScN, AlN at 1.0 Å, AlN at 2.8 Å", "ScAlN₂'s indices are on its ordered cell's axes, and its (010) is the (10-10) face of its parent wurtzite"], "other_endings": [], "bonding": "shortest distance across 2.13 Å (Sc–O, the film's atom first); contacts within 1.17 times their covalent radii and 0.7 Å of both atoms' shortest: Sc–O 4.6 per nm² at 2.13–2.34 Å, N–Na 12.4 per nm² at 2.41–2.77 Å, Al–Na 6.2 per nm² at 2.78–2.88 Å, Sc–Na 1.5 per nm² at 2.87 Å", "structure": {"cell_A": [[0.0, 6.688, 0.0], [-9.654, -3.344, 0.0], [0.0, 0.0, 56.0]], "symbols": "Na O Na Na O Na Na O Na Na O Na Na O Na Na O Na Na O Na Na O Na Na O Na Na O Na Na O Na Na O Na Na O Na Na O Na Na O Na Na O Na Na O Na Na O Na Na O Na Na O Na Na O Na Na O Na Na O Na Na O Na Na O Na Na O Na Na O Na Na O Na Na O Na Na O Na Sc N Al N N Al N Sc Sc N Al N N Al N Sc Sc N Al N N Al N Sc Sc N Al N N Al N Sc Sc N Al N N Al N Sc Sc N Al N N Al N Sc Sc N Al N N Al N Sc Sc N Al N N Al N Sc Sc N Al N N Al N Sc Sc N Al N N Al N Sc Sc N Al N N Al N Sc Sc N Al N N Al N Sc Sc N Al N N Al N Sc Sc N Al N N Al N Sc Sc N Al N N Al N Sc Sc N Al N N Al N Sc", "substrate_atoms": 90, "positions_from_the_learned_potential_A": [[-7.72, -0.01, 7.36], [-5.79, 1.11, 8.18], [-7.72, 2.23, 8.99], [-5.79, 1.11, 10.56], [-7.72, 2.23, 11.34], [-7.72, 0.0, 12.13], [-7.72, 2.23, 13.71], [-7.72, 0.0, 14.5], [-5.79, 1.11, 15.28], [-7.72, 0.0, 16.86], [-5.79, 1.11, 17.65], [-7.72, 2.23, 18.44], [-5.7, 1.16, 19.96], [-7.72, 2.18, 20.74], [-7.72, 0.01, 21.1], [-7.72, 2.01, 23.16], [-7.67, -0.19, 24.7], [-5.53, 1.26, 25.19], [-3.86, -0.01, 7.36], [-1.93, 1.11, 8.18], [-3.86, 2.23, 8.99], [-1.93, 1.11, 10.56], [-3.86, 2.23, 11.34], [-3.86, 0.0, 12.13], [-3.86, 2.23, 13.71], [-3.86, 0.0, 14.5], [-1.93, 1.11, 15.28], [-3.86, 0.0, 16.86], [-1.93, 1.11, 17.65], [-3.86, 2.23, 18.44], [-1.92, 1.13, 20.0], [-3.8, 2.22, 20.84], [-3.83, 0.05, 21.58], [-3.73, 2.36, 23.64], [-3.24, 0.4, 24.84], [-1.04, 1.12, 25.23], [-5.79, 3.34, 7.36], [-3.86, 4.46, 8.18], [-5.79, -1.12, 8.99], [-3.86, 4.46, 10.56], [-5.79, -1.12, 11.34], [-5.79, 3.34, 12.13], [-5.79, -1.11, 13.71], [-5.79, 3.34, 14.5], [-3.86, 4.46, 15.28], [-5.79, 3.34, 16.86], [-3.86, 4.46, 17.65], [-5.79, -1.11, 18.44], [-3.88, 4.48, 20.0], [-5.79, -1.08, 20.85], [-5.73, 3.27, 21.59], [-6.11, -1.18, 23.14], [-5.92, 3.28, 23.77], [-4.72, 4.49, 25.21], [-9.65, 3.34, 7.36], [-7.72, -2.23, 8.18], [-9.65, -1.12, 8.99], [-7.72, -2.23, 10.56], [-9.65, -1.12, 11.34], [0.0, 0.0, 12.13], [0.0, 2.23, 13.71], [0.0, 0.0, 14.5], [-7.72, -2.23, 15.28], [0.0, 0.0, 16.86], [-7.72, -2.23, 17.65], [0.0, 2.23, 18.44], [-7.72, -2.33, 20.01], [-0.0, 2.27, 20.84], [-0.05, 6.62, 21.56], [-9.39, -1.15, 23.15], [-9.54, 3.29, 23.72], [-7.75, -2.53, 24.69], [-1.93, 3.34, 7.36], [-9.65, 1.11, 8.18], [-1.92, 5.57, 8.99], [-0.0, 4.46, 10.56], [-1.93, 5.57, 11.34], [-1.93, 3.34, 12.13], [-1.93, 5.57, 13.71], [-1.93, 3.34, 14.5], [-0.0, 4.46, 15.28], [-1.93, 3.34, 16.86], [0.0, 4.46, 17.65], [-1.93, 5.57, 18.44], [-0.08, 4.5, 19.96], [-2.0, 5.57, 20.84], [-1.97, 3.39, 21.55], [-2.02, 5.7, 23.58], [-2.45, 3.74, 24.88], [-0.21, 4.66, 25.19], [-0.57, 3.03, 48.64], [-7.46, -0.32, 48.62], [-7.84, -1.99, 47.76], [-0.11, 1.36, 47.62], [-7.35, -1.99, 45.93], [-5.48, 4.7, 45.82], [-0.3, 3.03, 44.9], [-7.78, -0.31, 44.85], [-0.54, 3.03, 42.77], [-7.54, -0.31, 42.72], [-7.88, -1.99, 41.78], [-0.12, 1.36, 41.67], [-7.35, -1.99, 39.99], [-5.47, 4.7, 39.88], [-0.3, 3.03, 38.94], [-7.78, -0.32, 38.89], [-0.54, 3.03, 36.8], [-7.54, -0.31, 36.75], [-7.88, -1.99, 35.81], [-0.12, 1.36, 35.7], [-7.35, -1.99, 34.03], [-5.47, 4.7, 33.91], [-0.3, 3.03, 32.97], [-7.78, -0.32, 32.93], [-0.57, 3.03, 30.85], [-7.54, -0.32, 30.83], [-7.91, -1.96, 29.89], [-0.13, 1.36, 29.79], [-7.38, -1.92, 28.11], [-5.47, 4.71, 27.99], [-0.29, 3.03, 27.08], [-7.79, -0.31, 26.87], [-5.39, -0.31, 48.64], [-2.64, -0.32, 48.62], [-3.01, 4.7, 47.76], [-4.93, 4.7, 47.62], [-2.53, 4.7, 45.93], [-0.65, 4.7, 45.82], [-5.13, -0.31, 44.9], [-2.95, -0.31, 44.85], [-5.36, -0.32, 42.77], [-2.71, -0.31, 42.72], [-3.06, 4.7, 41.78], [-4.94, 4.7, 41.67], [-2.53, 4.7, 39.99], [-0.64, 4.7, 39.88], [-5.12, -0.31, 38.94], [-2.95, -0.32, 38.89], [-5.36, -0.32, 36.8], [-2.71, -0.31, 36.75], [-3.06, 4.7, 35.81], [-4.94, 4.7, 35.7], [-2.53, 4.7, 34.03], [-0.64, 4.7, 33.91], [-5.12, -0.31, 32.97], [-2.95, -0.32, 32.93], [-5.34, -0.31, 30.85], [-2.72, -0.31, 30.79], [-3.05, 4.72, 29.8], [-4.93, 4.71, 29.77], [-2.54, 4.76, 28.0], [-0.63, 4.74, 27.98], [-5.18, -0.33, 27.07], [-3.12, -0.23, 26.8], [-0.57, 6.37, 48.64], [-7.46, 3.03, 48.62], [-7.84, 1.36, 47.76], [-0.11, 4.7, 47.62], [-7.35, 1.36, 45.93], [-5.48, 1.36, 45.82], [-0.3, 6.38, 44.9], [-7.78, 3.03, 44.85], [-0.54, 6.37, 42.77], [-7.54, 3.03, 42.72], [-7.88, 1.35, 41.78], [-0.12, 4.7, 41.67], [-7.35, 1.35, 39.99], [-5.47, 1.35, 39.88], [-0.3, 6.37, 38.94], [-7.78, 3.03, 38.89], [-0.54, 6.37, 36.8], [-7.54, 3.03, 36.75], [-7.88, 1.35, 35.81], [-0.12, 4.7, 35.7], [-7.35, 1.35, 34.03], [-5.47, 1.35, 33.91], [-0.3, 6.37, 32.97], [-7.78, 3.03, 32.93], [-0.56, 6.38, 30.86], [-7.54, 3.03, 30.79], [-7.91, 1.32, 29.9], [-0.13, 4.71, 29.78], [-7.35, 1.26, 28.14], [-5.45, 1.34, 28.0], [-0.12, 6.37, 27.05], [-7.67, 3.0, 27.26], [-5.39, 3.03, 48.64], [-2.64, 3.03, 48.62], [-3.01, 1.36, 47.76], [-4.93, 1.36, 47.62], [-2.53, 1.36, 45.93], [-0.65, 1.36, 45.82], [-5.13, 3.03, 44.9], [-2.95, 3.03, 44.85], [-5.36, 3.03, 42.77], [-2.71, 3.03, 42.72], [-3.06, 1.35, 41.78], [-4.94, 1.36, 41.67], [-2.53, 1.35, 39.99], [-0.64, 1.35, 39.88], [-5.12, 3.03, 38.94], [-2.95, 3.03, 38.89], [-5.36, 3.03, 36.8], [-2.71, 3.03, 36.75], [-3.06, 1.35, 35.81], [-4.94, 1.36, 35.7], [-2.53, 1.35, 34.03], [-0.64, 1.35, 33.91], [-5.12, 3.03, 32.97], [-2.95, 3.03, 32.93], [-5.34, 3.03, 30.84], [-2.72, 3.04, 30.78], [-3.03, 1.36, 29.79], [-4.91, 1.36, 29.77], [-2.52, 1.35, 27.98], [-0.6, 1.34, 27.98], [-5.24, 3.02, 27.06], [-2.74, 3.11, 26.82]], "relaxed_positions_A": [[-7.72, -0.01, 7.36], [-5.79, 1.11, 8.18], [-7.72, 2.23, 8.99], [-5.79, 1.11, 10.56], [-7.72, 2.23, 11.34], [-7.72, 0.0, 12.13], [-7.72, 2.23, 13.71], [-7.72, 0.0, 14.5], [-5.79, 1.11, 15.28], [-7.72, 0.0, 16.86], [-5.79, 1.11, 17.65], [-7.72, 2.23, 18.44], [-5.73, 1.13, 20.01], [-7.72, 2.17, 20.73], [-7.73, 0.02, 21.38], [-7.72, 2.02, 23.28], [-7.69, -0.1, 24.58], [-5.54, 1.25, 25.23], [-3.86, -0.01, 7.36], [-1.93, 1.11, 8.18], [-3.86, 2.23, 8.99], [-1.93, 1.11, 10.56], [-3.86, 2.23, 11.34], [-3.86, 0.0, 12.13], [-3.86, 2.23, 13.71], [-3.86, 0.0, 14.5], [-1.93, 1.11, 15.28], [-3.86, 0.0, 16.86], [-1.93, 1.11, 17.65], [-3.86, 2.23, 18.44], [-1.91, 1.13, 20.04], [-3.81, 2.23, 20.81], [-3.78, 0.07, 21.67], [-3.77, 2.3, 23.68], [-3.35, 0.26, 24.76], [-1.1, 1.1, 25.26], [-5.79, 3.34, 7.36], [-3.86, 4.46, 8.18], [-5.79, -1.12, 8.99], [-3.86, 4.46, 10.56], [-5.79, -1.12, 11.34], [-5.79, 3.34, 12.13], [-5.79, -1.11, 13.71], [-5.79, 3.34, 14.5], [-3.86, 4.46, 15.28], [-5.79, 3.34, 16.86], [-3.86, 4.46, 17.65], [-5.79, -1.11, 18.44], [-3.89, 4.49, 20.04], [-5.78, -1.06, 20.87], [-5.75, 3.27, 21.61], [-5.96, -1.1, 23.23], [-5.91, 3.32, 23.77], [-4.67, 4.49, 25.23], [-9.65, 3.34, 7.36], [-7.72, -2.23, 8.18], [-9.65, -1.12, 8.99], [-7.72, -2.23, 10.56], [-9.65, -1.12, 11.34], [0.0, 0.0, 12.13], [0.0, 2.23, 13.71], [0.0, 0.0, 14.5], [-7.72, -2.23, 15.28], [0.0, 0.0, 16.86], [-7.72, -2.23, 17.65], [0.0, 2.23, 18.44], [-7.72, -2.29, 20.07], [-0.01, 2.29, 20.86], [-0.03, 6.63, 21.58], [-9.53, -1.08, 23.25], [-9.56, 3.32, 23.73], [-7.76, -2.44, 24.65], [-1.93, 3.34, 7.36], [-9.65, 1.11, 8.18], [-1.92, 5.57, 8.99], [-0.0, 4.46, 10.56], [-1.93, 5.57, 11.34], [-1.93, 3.34, 12.13], [-1.93, 5.57, 13.71], [-1.93, 3.34, 14.5], [0.0, 4.46, 15.28], [-1.93, 3.34, 16.86], [0.0, 4.46, 17.65], [-1.93, 5.57, 18.44], [-0.06, 4.48, 20.0], [-1.99, 5.57, 20.81], [-2.0, 3.4, 21.63], [-1.99, 5.62, 23.63], [-2.37, 3.6, 24.8], [-0.19, 4.62, 25.22], [-0.56, 3.02, 48.65], [-7.46, -0.32, 48.63], [-7.83, -1.99, 47.77], [-0.11, 1.35, 47.63], [-7.35, -1.99, 45.94], [-5.47, 4.7, 45.83], [-0.3, 3.02, 44.91], [-7.77, -0.32, 44.86], [-0.54, 3.02, 42.78], [-7.54, -0.32, 42.73], [-7.88, -2.0, 41.79], [-0.11, 1.35, 41.68], [-7.35, -2.0, 40.0], [-5.47, 4.69, 39.89], [-0.29, 3.02, 38.95], [-7.78, -0.32, 38.9], [-0.54, 3.02, 36.81], [-7.54, -0.32, 36.76], [-7.88, -2.0, 35.82], [-0.11, 1.35, 35.71], [-7.35, -2.0, 34.04], [-5.47, 4.69, 33.92], [-0.29, 3.02, 32.98], [-7.78, -0.32, 32.93], [-0.57, 3.02, 30.86], [-7.53, -0.33, 30.83], [-7.91, -1.98, 29.91], [-0.14, 1.35, 29.79], [-7.39, -1.94, 28.11], [-5.48, 4.69, 28.0], [-0.27, 3.02, 27.08], [-7.79, -0.31, 26.91], [-5.39, -0.32, 48.65], [-2.64, -0.32, 48.63], [-3.01, 4.69, 47.77], [-4.93, 4.69, 47.63], [-2.53, 4.7, 45.94], [-0.65, 4.7, 45.83], [-5.12, -0.32, 44.91], [-2.95, -0.32, 44.86], [-5.36, -0.32, 42.78], [-2.71, -0.32, 42.73], [-3.06, 4.69, 41.79], [-4.94, 4.69, 41.68], [-2.52, 4.69, 40.0], [-0.64, 4.69, 39.89], [-5.12, -0.32, 38.95], [-2.95, -0.32, 38.9], [-5.36, -0.32, 36.81], [-2.71, -0.32, 36.76], [-3.06, 4.69, 35.82], [-4.94, 4.69, 35.71], [-2.52, 4.69, 34.04], [-0.64, 4.69, 33.92], [-5.12, -0.32, 32.98], [-2.95, -0.32, 32.93], [-5.34, -0.33, 30.86], [-2.71, -0.32, 30.78], [-3.05, 4.7, 29.81], [-4.93, 4.69, 29.77], [-2.55, 4.75, 27.98], [-0.63, 4.73, 27.98], [-5.2, -0.35, 27.07], [-3.15, -0.26, 26.82], [-0.56, 6.37, 48.65], [-7.46, 3.02, 48.63], [-7.83, 1.35, 47.77], [-0.11, 4.69, 47.63], [-7.35, 1.35, 45.94], [-5.47, 1.35, 45.83], [-0.3, 6.37, 44.91], [-7.77, 3.02, 44.86], [-0.54, 6.36, 42.78], [-7.54, 3.02, 42.73], [-7.88, 1.35, 41.79], [-0.11, 4.69, 41.68], [-7.35, 1.35, 40.0], [-5.47, 1.35, 39.89], [-0.29, 6.37, 38.95], [-7.78, 3.02, 38.9], [-0.54, 6.36, 36.81], [-7.54, 3.02, 36.76], [-7.88, 1.35, 35.82], [-0.11, 4.69, 35.71], [-7.35, 1.35, 34.04], [-5.47, 1.35, 33.92], [-0.29, 6.37, 32.98], [-7.78, 3.02, 32.93], [-0.56, 6.36, 30.87], [-7.53, 3.02, 30.79], [-7.91, 1.32, 29.92], [-0.14, 4.69, 29.78], [-7.36, 1.27, 28.14], [-5.45, 1.33, 28.01], [-0.12, 6.36, 27.04], [-7.69, 2.99, 27.23], [-5.39, 3.02, 48.65], [-2.64, 3.02, 48.63], [-3.01, 1.35, 47.77], [-4.93, 1.35, 47.63], [-2.53, 1.35, 45.94], [-0.65, 1.35, 45.83], [-5.12, 3.02, 44.91], [-2.95, 3.02, 44.86], [-5.36, 3.02, 42.78], [-2.71, 3.02, 42.73], [-3.06, 1.35, 41.79], [-4.94, 1.35, 41.68], [-2.52, 1.35, 40.0], [-0.64, 1.35, 39.89], [-5.12, 3.02, 38.95], [-2.95, 3.02, 38.9], [-5.36, 3.02, 36.81], [-2.71, 3.02, 36.76], [-3.06, 1.35, 35.82], [-4.94, 1.35, 35.71], [-2.52, 1.35, 34.04], [-0.64, 1.35, 33.92], [-5.12, 3.02, 32.98], [-2.95, 3.02, 32.93], [-5.34, 3.02, 30.85], [-2.71, 3.03, 30.77], [-3.03, 1.35, 29.8], [-4.91, 1.34, 29.78], [-2.52, 1.34, 27.97], [-0.59, 1.33, 27.98], [-5.2, 3.0, 27.05], [-2.73, 3.08, 26.84]], "largest_force_eV_per_A": 0.072}, "run_times": ["structure search with the learned potential PET-MAD and D3 (218 atoms): 415 s on 16 vCPUs (Intel Xeon).", "r²SCAN+rVV10 potentials and edges of a bulk crystal in our DFT code, 2 runs (3 to 8 atoms): 4 to 9 s each on 16 vCPUs (AMD EPYC).", "HSE06 band edges of a bulk crystal in our DFT code, 2 runs (3 to 8 atoms): 5 to 6 s each on 16 vCPUs (AMD EPYC, Intel Xeon).", "r²SCAN+rVV10 relaxation of a slab in our DFT code, 3 runs (90 to 218 atoms): 83 to 660 s each on 16 vCPUs (AMD EPYC).", "r²SCAN+rVV10 single point of a slab in our DFT code, 3 runs (90 to 218 atoms): 34 to 191 s each on 16 vCPUs (AMD EPYC)."]}